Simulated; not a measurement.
{"formula": "BaCmF5", "space_group": "C2/c", "property": "effective masses", "method": {"name": "r²SCAN without spin–orbit coupling or phonons, as the bare bands' conductivity masses, averaged over each edge's carriers at 300 K", "program": "The DFT code and BoltzTraP2 26.3.1"}, "notes": ["A carrier's mass is the harmonic mean over directions.", "The distance to the next band is the least at one k-point, among the states within 0.1 eV of the edge.", "The masses are averaged over magnetic domains.", "The moments are held in their order, which a real crystal may have lost at 300 K. Another order, even of nearly the same energy, can halve or double a heavy mass.", "Values are capped at 50 mₑ. A heavier mass is only rough, and the interpolation's noise can make it far too light.", "In reality an actinide's 5f bands are much changed by spin–orbit coupling and by correlation, which are left out, so the figures for any edge that is made of them are only a rough guide.", "The remaining notes are on the crystal's structure and ground state.", "Nearly all the compounds of Cm from which the hull is built are copies of like elements' compounds, so a missing competing phase is likelier than usual.", "The gap of a halide in r²SCAN is typically 25 to 35% too narrow, by our tests.", "With spin–orbit coupling a gap in r²SCAN is usually too narrow, so it needn't be nearer the real one than the gap without.", "r²SCAN can choose the wrong magnetic order, or give one to a crystal that really has none."], "caution": "Some of these results are doubtful; see the notes after them.", "structure": {"cell": {"a": 4.49, "b": 16.518, "c": 6.007, "beta": 92.72}, "sites": [["Ba", "4e", 0, 0.1753, 0.25], ["Cm", "4e", 0, 0.4245, 0.25], ["F", "4e", 0, 0.8766, 0.25], ["F", "8f", 0.0097, 0.3125, 0.0039], ["F", "8f", 0.2325, 0.4627, 0.5982]], "relaxed_in": "r²SCAN", "starting_structure": "a guess, made by putting other elements into another crystal's structure, with its cell estimated from like compounds, by learned potentials and a fit to DFT's volumes"}, "values": {"electron_mass_mₑ": "over 50", "electron_masses_by_direction_mₑ": {"along c": "over 50", "normal to the bc plane": "over 50", "along b": "over 50"}, "electron_density_of_states_mass_mₑ": 43, "effective_density_of_conduction_states_at_300_K_per_cm3": 7e+21, "distance_to_the_next_conduction_band_of_its_spin_eV": 0.0, "hole_mass_mₑ": "over 50", "hole_masses_by_direction_mₑ": {"at 18° from c": "over 50", "at 18° from the normal to the bc plane": "over 50", "along b": "over 50"}, "hole_density_of_states_mass_mₑ": 30, "effective_density_of_valence_states_at_300_K_per_cm3": 4.1e+21, "distance_to_the_next_valence_band_of_its_spin_eV": 0.0}, "ground_state": {"method": "r²SCAN", "program": "dft", "energy_above_hull_meV_per_atom": 20, "magnetic_order": "antiferromagnetic"}, "notes_on_the_results": {"notes": ["Electrons: 120 mₑ along c, 600 normal to the bc plane and 2000 along b, with a harmonic mean of 290. Their density-of-states mass, with all bands and valleys, is 42.7 mₑ. At the edge's own wavevector, the next band of its spin lies 0.01 eV higher. Among the states within 0.1 eV of the edge, that vertical distance falls to zero.", "Holes: 170 mₑ at 18° from c, 260 at 18° from the normal to the bc plane and 490 along b, with a harmonic mean of 260. Their density-of-states mass, with all bands and valleys, is 30.0 mₑ. At the edge's own wavevector, the next band of its spin lies 0.03 eV lower. Among the states within 0.1 eV of the edge, that vertical distance falls to zero.", "The magnetic cell is twice as large as the crystal's primitive cell. That folds the bands, so the next band can be the same one, brought from another wavevector."], "on_the_method": {"known_error": "We have no test on magnets or on bands as narrow as its electrons' and holes', whose masses depend strongly on the functional, and whose real carriers often hop as small polarons."}}, "run_times": {"this_property": ["r²SCAN single point with band energies, 7 runs (28 atoms, 120 k-points, spin-polarised): from 83 s (bands at 36 k-points) to 3.4 min (bands at 160 k-points) on 16 vCPUs (Intel Xeon), summing to 18 min.", "BoltzTraP2, band interpolation and Boltzmann transport (28 atoms, 56 bands, 68 irreducible k-points): 7 s on 4 vCPUs (AMD EPYC).", "Together these used 4.8 vCPU-hours."]}}